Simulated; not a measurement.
{"material": "amorphous Ge₃₈As₁₀Si₁₀Se₄₂", "family": "chalcogenide glasses", "design": {"Ge": 38, "As": 10, "Sb": 0, "Si": 10, "Ga": 0, "chalcogens": {"Se": 100}}, "nominal_atomic_percent": {"Ge": 38, "As": 10, "Si": 10, "Se": 42.0}, "method": "One small cell of this glass, which a learned potential quenched from the melt. r²SCAN-D3 in the DFT code relaxed the atoms without spin, in a cell whose volume the potential had set, and HSE06 was run on the result. A gap lies between a cell's highest filled and lowest empty levels at Γ. The gap without tail states leaves about four orbitals per hundred atoms out of each band. The formation energy is from the elements' crystals, with no correction. The quench is many orders of magnitude faster than any real melt's, and the glass has no hydrogen or pores, so a deposited film may be denser or lighter. This composition may crystallise or unmix when it is really melted. In tests r²SCAN-D3 lowered the potential's resting cells by 20 to 75 meV/atom, so the potential's structures are approximate.", "check_against_measurements": "None of these values has been checked against measurements.", "atoms_in_the_cell": {"As": 8, "Ge": 30, "Se": 33, "Si": 8}, "shows_crystalline_order": false, "formation_energy_ev_per_atom": -0.115, "r2scan_gap_ev": 0.541, "r2scan_gap_without_tail_states_ev": 1.349, "hse06_gap_ev": 0.86, "hse06_gap_without_tail_states_ev": 1.715, "relaxation": {"converged": true, "steps": 15, "energy_change_ev": -2.606, "largest_force_left_ev_per_angstrom": 0.044}, "structure_from_the_learned_potential": {"cubic_cell_side_angstrom": 12.873, "positions_angstrom": {"As": [[5.386, 0.51, 4.445], [6.913, 6.764, 9.486], [8.323, 4.021, 11.378], [0.028, 0.736, 0.927], [5.263, 1.261, 8.871], [7.625, 8.238, 0.829], [8.803, 0.764, 9.256], [6.586, 3.26, 1.849]], "Ge": [[4.456, 11.726, 6.028], [6.515, 0.891, 1.072], [2.877, 4.508, 10.103], [4.234, 3.399, 11.913], [9.453, 9.52, 9.316], [3.524, 9.694, 4.847], [10.275, 6.97, 5.572], [5.519, 11.701, 8.313], [4.635, 6.403, 2.78], [6.597, 3.093, 7.742], [6.251, 4.605, 12.653], [9.048, 3.954, 3.121], [10.519, 12.008, 5.518], [6.324, 9.861, 2.191], [2.448, 10.724, 2.388], [10.08, 3.221, 6.492], [12.693, 10.087, 12.157], [4.478, 3.805, 3.09], [5.575, 6.917, 0.421], [1.619, 1.656, 2.741], [3.147, 12.552, 11.412], [12.523, 8.651, 3.177], [7.063, 12.209, 3.001], [8.985, 8.836, 7.002], [5.362, 9.298, 11.332], [5.281, 1.192, 11.517], [1.444, 11.736, 0.208], [7.76, 11.346, 9.486], [12.412, 0.258, 8.731], [11.871, 9.769, 9.813]], "Se": [[2.216, 6.739, 3.149], [10.784, 10.494, 0.72], [2.418, 0.155, 6.407], [4.368, 10.087, 0.726], [3.64, 0.058, 2.718], [1.629, 1.174, 9.9], [8.238, 10.945, 6.084], [3.175, 8.021, 6.621], [7.064, 11.059, 11.739], [9.765, 0.166, 3.338], [8.793, 0.931, 0.17], [12.77, 11.164, 3.925], [2.913, 3.364, 1.176], [0.615, 4.615, 10.892], [10.067, 4.805, 8.284], [7.649, 5.841, 4.085], [12.679, 7.965, 5.613], [0.02, 10.952, 8.002], [11.782, 1.454, 6.689], [8.918, 7.555, 10.559], [7.951, 2.306, 5.914], [9.93, 8.567, 3.589], [3.261, 6.874, 10.249], [1.282, 4.666, 6.374], [6.919, 7.649, 7.261], [10.832, 0.27, 10.483], [4.97, 4.521, 6.679], [3.741, 10.782, 9.796], [12.626, 7.615, 9.065], [5.554, 8.493, 4.102], [9.99, 5.461, 1.356], [11.106, 4.412, 4.685], [0.621, 7.891, 12.774]], "Si": [[11.562, 12.088, 2.185], [8.736, 6.973, 2.438], [1.029, 6.849, 10.775], [7.75, 1.737, 11.182], [3.017, 3.927, 7.694], [3.04, 1.564, 8.072], [7.929, 4.583, 9.121], [1.786, 6.73, 5.412]]}}, "structure_relaxed_by_dft": {"cubic_cell_side_angstrom": 12.873, "positions_angstrom": {"As": [[5.251, 0.304, 4.319], [6.819, 6.795, 9.179], [8.038, 4.15, 11.304], [0.311, 0.78, 0.692], [5.226, 1.372, 8.83], [7.602, 8.231, 0.907], [8.778, 0.885, 9.324], [6.475, 3.361, 1.937]], "Ge": [[4.402, 11.561, 5.97], [6.495, 0.945, 1.295], [2.773, 4.459, 10.213], [3.997, 3.262, 12.059], [9.359, 9.552, 9.299], [3.284, 9.469, 4.938], [10.249, 7.113, 5.601], [5.651, 11.838, 8.196], [4.66, 6.297, 3.197], [6.542, 3.072, 7.577], [5.968, 4.57, 12.656], [9.15, 3.911, 3.023], [10.886, 11.724, 5.396], [5.988, 9.793, 1.995], [2.673, 10.724, 2.191], [10.066, 3.122, 6.41], [12.732, 10.076, 12.163], [4.376, 3.658, 3.267], [5.645, 6.792, 0.901], [1.558, 1.898, 2.654], [3.284, 12.541, 11.203], [12.512, 8.387, 3.163], [6.991, 12.007, 2.979], [9.122, 9.047, 6.933], [5.654, 9.318, 10.92], [5.327, 1.092, 11.943], [1.656, 11.693, 0.047], [7.789, 11.492, 9.58], [12.341, 0.286, 8.801], [11.769, 9.738, 9.904]], "Se": [[2.147, 6.695, 3.413], [10.839, 10.687, 0.613], [2.383, 0.08, 6.341], [4.342, 8.799, 0.205], [3.518, 0.234, 2.564], [1.744, 1.245, 9.833], [8.56, 11.309, 6.175], [3.28, 7.896, 6.877], [6.896, 11.258, 11.79], [10.351, 0.22, 3.356], [8.717, 1.139, 0.276], [0.441, 10.906, 3.429], [2.74, 3.74, 1.224], [0.462, 4.575, 10.868], [10.056, 4.494, 8.351], [7.796, 5.847, 4.077], [12.714, 8.168, 5.718], [0.116, 10.974, 8.268], [11.747, 1.252, 6.674], [8.721, 7.578, 10.477], [7.908, 2.312, 5.731], [9.945, 8.772, 3.667], [3.122, 6.836, 10.429], [1.181, 4.732, 6.634], [6.84, 8.19, 7.237], [10.818, 0.515, 10.593], [4.909, 4.689, 6.786], [3.818, 10.792, 9.605], [12.533, 7.63, 9.093], [5.464, 8.517, 4.08], [10.203, 5.607, 1.421], [11.202, 4.112, 4.667], [0.267, 7.796, 12.825]], "Si": [[11.922, 12.155, 2.012], [8.877, 7.059, 2.486], [0.868, 6.817, 10.844], [7.652, 1.809, 11.268], [2.999, 3.939, 7.777], [3.071, 1.574, 7.885], [7.842, 4.602, 8.964], [1.741, 6.78, 5.682]]}}, "run_times": ["a learned potential's quench at 0.5 K/ps in LAMMPS, 4 melts to a run, 4 runs (400 atoms): 5,309 to 6,534 s each on 4 vCPUs (AMD EPYC, Intel Xeon).", "a learned potential's quench of 6 small cells in LAMMPS (79 atoms): 223 s on 4 vCPUs (AMD EPYC).", "r²SCAN-D3 relaxation, 6 runs (79 to 81 atoms): 103 to 330 s each on 16 vCPUs (AMD EPYC, Intel Xeon).", "r²SCAN-D3 single point, 6 runs (79 to 81 atoms): 8 to 19 s each on 16 vCPUs (AMD EPYC).", "HSE06 single point, 6 runs (79 to 81 atoms): 22 to 61 s each on 16 vCPUs (AMD EPYC, Intel Xeon)."]}